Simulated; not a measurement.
{"material": "P-4m2 InGaSb₂(100) [zincblende (110)] on I-42d CuGaS₂(110)", "family": "junctions of semiconductors and insulators", "design": {"substrate": "CuGaS2", "film": "InGaSb2", "fit": 1}, "method": "One abrupt interface between two stoichiometric slabs in vacuum, at 0 K, with the film strained to the substrate. Indices are on the axes of each space group's standard setting. Each crystal was relaxed beforehand in r²SCAN+rVV10 in VASP. The learned potential PET-MAD ranked its faces and endings, and with D3 chose the arrangement, and but for magnetic metals and some other magnets set the film's thinning and inner displacements and each slab's far face, which DFT holds as they are. r²SCAN+rVV10 in our DFT code (PAW, 480 eV, dipole correction) relaxed up to 6 Å on each side of the interface, and the same atoms of each slab alone, for up to three pairs of endings. The values are those of the pair with the highest work of separation less the cost of its two cuts, which is the potential's less what the bare slabs gain in DFT. Band edges are those of the unstrained bulk crystals in HSE06, plus any spin–orbit shift from r²SCAN in VASP, lined up by the atoms' potentials in each slab's middle, and followed to the interface along any field there.", "check_against_measurements": {"summary": "The valence offsets were compared with published measurements on 103 pairs, whatever face was measured, and the conduction offsets on 40, many of them derived from measured gaps. They were 0.91 and 0.93 eV off (root mean square). Half of the valence offsets were within 0.38 eV, but 19 missed by over 1 eV, and the worst by 3.9 eV. Sorted afterwards, those with a face that is said to be made neutral by a partly filled plane, or with a warning of a field, did no better than predicting no change, and those with a gap of over 6 eV were about 1.2 eV off. The work and the dipole are unchecked. About a fifth of the library was added after this comparison: most of its magnets, ordered alloys and semimetals, every crystal of over 24 atoms, and those with Pr, Nd or a noble gas.", "properties": {"valence offset": {"bar": "missed, with a mean error in a change of 0.92 eV, against a bar of 0.35 and 1.76 for predicting no change", "least_change_taken_as_resolved": "0.95 eV"}, "conduction offset": {"bar": "missed, with a mean error in a change of 0.70 eV, against a bar of 0.35 and 1.42 for predicting no change", "least_change_taken_as_resolved": "0.95 eV"}}}, "known_limit": "Our DFT code often warns that a k-mesh, which is shifted off Γ, lacks the crystal's symmetry. For 107 bulk crystals with that warning, the HSE06 gaps were within 0.1 eV of VASP's. Its effect on the slabs is untested.", "warnings": ["Under this face, InGaSb₂'s ordered cell has planes with unlike shares of In and Ga, where a random alloy's are alike. So its bare levels and the values belong to this ordering and ending, and needn't be the alloy's.", "InGaSb₂ is a small ordered cell, which stands for a crystal whose mixed atoms are usually disordered. Its gap and band edges may differ from a random one's by a few tenths of an eV.", "Nothing tests how far the two crystals would react in time, or whether this interface could be grown. Other faces, endings or oxygen contents can give very different values."], "caution": "Some of these results are doubtful; see the notes after them.", "substrate": {"formula": "CuGaS2", "space_group": "I-42d", "lattice_lengths_A": [5.306, 5.306, 10.462], "face": "(110)", "cells_in_the_ending": 1, "outer_planes_before_relaxing": "CuGaS₂, CuGaS₂ at 1.9 Å", "on_the_relaxed_bare_face": "each element's outermost atom lies at a depth of 0.0 Å for S, 0.8 Å for Cu and 0.8 Å for Ga", "hse06_gap_eV": 2.18, "r2scan_rvv10_gap_without_spin_orbit_coupling_eV": 1.28, "spin_orbit_coupling_included": true, "bare_ionisation_energy_eV": 6.03, "bare_electron_affinity_eV": 3.84}, "film": {"formula": "InGaSb2", "space_group": "P-4m2", "lattice_lengths_A": [4.445, 4.445, 6.388], "face": "(100)", "cells_in_the_ending": 1, "outer_planes_before_relaxing": "InSb, GaSb at 2.2 Å", "on_the_relaxed_bare_face": "each element's outermost atom lies at a depth of 0.0 Å for Sb, 0.7 Å for In and 2.5 Å for Ga", "note": "The lattice lengths are the unstrained crystal's, and the bare levels the strained film's.", "hse06_gap_eV": 0.11, "r2scan_rvv10_gap_without_spin_orbit_coupling_eV": 0.06, "spin_orbit_coupling_included": true, "bare_ionisation_energy_eV": 4.3, "bare_electron_affinity_eV": 4.19}, "fit": "3 cells of InGaSb₂(100) on 2 of CuGaS₂(110), with [011] along [1-10], in 78.5 Å² and 156 atoms; the film is strained by −3.1% and −4.8% in the plane and +3.2% along its normal", "values": {"valence_offset_eV": 1.05, "conduction_offset_eV": -1.02, "work_of_separation_J_per_m2": 0.57, "shortest_distance_across_A": 2.57, "interface_dipole_eV": -0.67, "alignment": "straddling (type I), with the lower conduction edge in InGaSb₂ and the higher valence edge in InGaSb₂"}, "standard_errors": {}, "definitions": {"valence_offset_eV": "The film's valence edge less the substrate's.", "conduction_offset_eV": "The film's conduction edge less the substrate's.", "work_of_separation_J_per_m2": "The energy to part the interface into two relaxed slabs, with the film still strained.", "shortest_distance_across_A": "The shortest distance between an atom of the substrate and one of the film.", "interface_dipole_eV": "How far joining raises the film's levels against the substrate's, from where a common vacuum level puts them."}, "search": ["the learned potential PET-MAD, with D3's dispersion, relaxed 64 placings of 2 pairs of endings, and has a work of separation of 0.57 J/m² for this one", "CuGaS₂ ends, before relaxing and in one cell of its face, in CuGaS₂, CuGaS₂ at 1.9 Å", "InGaSb₂ ends, before relaxing and in one cell of its face, in InSb, GaSb at 2.2 Å", "InGaSb₂'s indices are on its ordered cell's axes, and its (100) is the (110) face of its parent zincblende"], "other_endings": ["in the same DFT with InGaSb₂ ending in GaSb, InSb at 2.2 Å, which ranks 0.13 J/m² behind: valence offset +0.92 eV, conduction offset −1.15 eV, dipole −0.63 eV and work of separation 0.43 J/m², with a bare ionisation energy of 4.47 eV for InGaSb₂ and Ga–Ga nearest across (its joined cell's furthest atom, of Cu, moved 0.58 Å)"], "bonding": "shortest distance across 2.57 Å (In–S, the film's atom first); contacts within 1.17 times their covalent radii and 0.7 Å of both atoms' shortest: In–S 1.3 per nm² at 2.57 Å, Sb–Ga 2.5 per nm² at 2.67–2.71 Å, In–Cu 2.5 per nm² at 2.71–2.82 Å", "structure": {"cell_A": [[4.373, 6.097, 0.0], [-8.502, 6.097, 0.0], [0.0, 0.0, 57.6]], "symbols": "S Cu Ga S S Cu Ga S S Cu Ga S S Cu Ga S S Cu Ga S S Cu Ga S S Cu Ga S S Cu Ga S S Cu Ga S S Cu Ga S S Cu Ga S S Cu Ga S S Cu Ga S S Cu Ga S S Cu Ga S S Cu Ga S S Cu Ga S S Cu Ga S S Cu Ga S S Cu Ga S S Cu Ga S S Cu Ga S S Cu Ga S S Cu Ga S Ga Sb In Sb Ga Sb In Sb Ga Sb In Sb Ga Sb In Sb Ga Sb In Sb Ga Sb In Sb Ga Sb In Sb Ga Sb In Sb Ga Sb In Sb Ga Sb In Sb Ga Sb In Sb Ga Sb In Sb Ga Sb In Sb Ga Sb In Sb Ga Sb In Sb", "substrate_atoms": 96, "positions_from_the_learned_potential_A": [[-1.05, 5.41, 6.94], [-1.37, 3.24, 7.47], [-5.57, 6.47, 7.46], [-5.25, 8.43, 6.61], [0.09, 2.28, 8.84], [-6.15, 8.97, 8.63], [-2.13, 6.09, 8.81], [2.2, 5.25, 8.81], [-5.24, 8.38, 10.68], [-5.29, 6.09, 10.67], [-1.01, 3.06, 10.69], [-1.02, 5.35, 10.7], [2.22, 5.34, 12.56], [0.0, 0.0, 12.56], [2.19, 3.05, 12.56], [0.03, 2.29, 12.57], [-1.0, 5.33, 14.44], [-1.03, 3.05, 14.44], [-5.28, 6.1, 14.44], [-5.25, 8.39, 14.44], [0.03, 2.29, 16.31], [2.19, 3.05, 16.32], [0.0, 0.0, 16.32], [2.22, 5.33, 16.32], [-5.25, 8.38, 18.19], [-5.28, 6.1, 18.19], [-1.03, 3.05, 18.19], [-1.0, 5.34, 18.19], [2.22, 5.34, 20.07], [0.0, 0.0, 20.07], [2.19, 3.05, 20.07], [0.03, 2.29, 20.07], [-1.0, 5.33, 21.94], [-3.1, 9.15, 21.94], [-5.28, 6.1, 21.94], [-5.25, 8.39, 21.94], [-0.0, 2.32, 23.83], [2.16, 3.04, 23.82], [-0.01, 0.06, 23.78], [2.23, 5.33, 23.83], [-5.33, 8.38, 25.73], [-5.1, 6.1, 25.8], [-3.22, 9.19, 25.51], [-0.92, 5.33, 25.67], [2.21, 5.25, 27.72], [4.18, 6.19, 27.2], [-6.21, 9.05, 27.82], [0.03, 2.3, 27.66], [-7.49, 5.41, 6.94], [-3.43, 9.33, 7.47], [0.86, 6.47, 7.46], [-3.19, 2.34, 6.61], [-1.98, 8.38, 8.84], [0.29, 8.97, 8.63], [4.31, 6.09, 8.81], [-4.24, 5.25, 8.81], [-3.17, 2.29, 10.68], [1.14, 6.09, 10.67], [-3.08, 9.16, 10.69], [-3.08, 11.44, 10.7], [-4.22, 5.34, 12.56], [-2.06, 6.1, 12.56], [-4.25, 3.05, 12.56], [-2.04, 8.38, 12.57], [-3.07, 11.43, 14.44], [-3.1, 9.15, 14.44], [1.15, 6.1, 14.44], [-3.19, 2.29, 14.44], [-2.03, 8.39, 16.31], [-4.25, 3.05, 16.32], [-2.06, 6.1, 16.32], [-4.22, 5.33, 16.32], [1.18, 8.38, 18.19], [1.15, 6.1, 18.19], [-3.1, 9.15, 18.19], [-7.44, 5.34, 18.19], [-4.22, 5.34, 20.07], [-2.06, 6.1, 20.07], [-4.25, 3.05, 20.07], [-2.04, 8.38, 20.07], [-3.07, 11.43, 21.94], [-1.03, 3.05, 21.94], [1.15, 6.1, 21.94], [-3.19, 2.29, 21.94], [-2.0, 8.38, 23.76], [0.17, 9.11, 23.88], [-2.05, 6.09, 23.81], [-4.2, 5.31, 23.83], [1.2, 8.34, 25.78], [1.27, 6.06, 25.8], [-1.01, 3.03, 25.78], [-7.37, 5.37, 25.58], [-4.22, 5.22, 27.73], [-2.42, 6.26, 27.03], [0.04, 9.04, 27.65], [-2.19, 8.48, 27.35], [-5.1, 3.72, 50.08], [-2.95, 4.91, 50.99], [-2.9, 6.2, 48.45], [-0.75, 7.96, 48.25], [-0.73, 9.37, 46.03], [-2.95, 4.75, 46.03], [-2.91, 6.3, 43.74], [-0.76, 8.02, 43.73], [-0.73, 9.37, 41.44], [-2.95, 4.75, 41.44], [-2.91, 6.3, 39.15], [-0.76, 8.02, 39.15], [-0.73, 9.37, 36.85], [-2.95, 4.75, 36.85], [-2.82, 6.23, 34.47], [-0.8, 8.15, 34.48], [-0.65, 9.57, 32.16], [-2.77, 4.79, 32.03], [-2.79, 6.7, 29.81], [-0.23, 7.93, 30.05], [-5.02, 9.82, 50.08], [-2.87, 11.01, 50.99], [-7.19, 6.2, 48.45], [-5.04, 7.96, 48.25], [-5.02, 9.37, 46.03], [-2.87, 10.85, 46.03], [-7.2, 6.3, 43.74], [-5.05, 8.02, 43.73], [-5.02, 9.37, 41.44], [-2.87, 10.85, 41.44], [-7.2, 6.3, 39.15], [-5.05, 8.02, 39.15], [-5.02, 9.37, 36.85], [-2.87, 10.85, 36.85], [-7.17, 6.27, 34.55], [-4.98, 7.95, 34.57], [-5.06, 9.3, 32.3], [-3.03, 10.98, 32.14], [-6.84, 5.25, 28.98], [-5.33, 7.83, 30.07], [-0.81, 3.72, 50.08], [1.34, 4.91, 50.99], [1.39, 6.2, 48.45], [-0.83, 1.87, 48.25], [-0.81, 3.27, 46.03], [1.34, 4.75, 46.03], [1.38, 6.3, 43.74], [-0.84, 1.92, 43.73], [-0.81, 3.27, 41.44], [1.34, 4.75, 41.44], [1.38, 6.3, 39.15], [-0.84, 1.92, 39.15], [-0.81, 3.27, 36.85], [1.34, 4.75, 36.85], [1.29, 6.32, 34.55], [-0.86, 1.83, 34.7], [-0.82, 3.04, 32.4], [1.27, 4.61, 32.35], [1.88, 6.12, 30.1], [-0.02, 1.17, 30.69]], "relaxed_positions_A": [[-1.05, 5.41, 6.94], [-1.37, 3.24, 7.47], [-5.57, 6.47, 7.46], [-5.25, 8.43, 6.61], [0.09, 2.28, 8.84], [-6.15, 8.97, 8.63], [-2.13, 6.09, 8.81], [2.2, 5.25, 8.81], [-5.24, 8.38, 10.68], [-5.29, 6.09, 10.67], [-1.01, 3.06, 10.69], [-1.02, 5.35, 10.7], [2.22, 5.34, 12.56], [0.0, 0.0, 12.56], [2.19, 3.05, 12.56], [0.03, 2.29, 12.57], [-1.0, 5.33, 14.44], [-1.03, 3.05, 14.44], [-5.28, 6.1, 14.44], [-5.25, 8.39, 14.44], [0.03, 2.29, 16.31], [2.19, 3.05, 16.32], [0.0, 0.0, 16.32], [2.22, 5.33, 16.32], [-5.25, 8.38, 18.19], [-5.28, 6.1, 18.19], [-1.03, 3.05, 18.19], [-1.0, 5.34, 18.19], [2.22, 5.34, 20.07], [0.0, 0.0, 20.07], [2.19, 3.05, 20.07], [0.03, 2.29, 20.07], [-1.0, 5.33, 21.94], [-3.1, 9.15, 21.94], [-5.28, 6.1, 21.94], [-5.25, 8.39, 21.94], [0.01, 2.33, 23.82], [2.17, 3.05, 23.82], [-0.01, 0.06, 23.78], [2.23, 5.34, 23.84], [-5.33, 8.38, 25.73], [-5.14, 6.1, 25.79], [-3.22, 9.19, 25.51], [-0.92, 5.33, 25.67], [2.21, 5.26, 27.73], [4.21, 6.16, 27.28], [-6.19, 9.06, 27.81], [0.05, 2.31, 27.66], [-7.49, 5.41, 6.94], [-3.43, 9.33, 7.47], [0.86, 6.47, 7.46], [-3.19, 2.34, 6.61], [-1.98, 8.38, 8.84], [0.29, 8.97, 8.63], [4.31, 6.09, 8.81], [-4.24, 5.25, 8.81], [-3.17, 2.29, 10.68], [1.14, 6.09, 10.67], [-3.08, 9.16, 10.69], [-3.08, 11.44, 10.7], [-4.22, 5.34, 12.56], [-2.06, 6.1, 12.56], [-4.25, 3.05, 12.56], [-2.04, 8.38, 12.57], [-3.07, 11.43, 14.44], [-3.1, 9.15, 14.44], [1.15, 6.1, 14.44], [-3.19, 2.29, 14.44], [-2.03, 8.39, 16.31], [-4.25, 3.05, 16.32], [-2.06, 6.1, 16.32], [-4.22, 5.33, 16.32], [1.18, 8.38, 18.19], [1.15, 6.1, 18.19], [-3.1, 9.15, 18.19], [-7.44, 5.34, 18.19], [-4.22, 5.34, 20.07], [-2.06, 6.1, 20.07], [-4.25, 3.05, 20.07], [-2.04, 8.38, 20.07], [-3.07, 11.43, 21.94], [-1.03, 3.05, 21.94], [1.15, 6.1, 21.94], [-3.19, 2.29, 21.94], [-2.0, 8.39, 23.75], [0.17, 9.13, 23.89], [-2.05, 6.1, 23.81], [-4.2, 5.33, 23.83], [1.22, 8.34, 25.78], [1.27, 6.06, 25.8], [-0.98, 3.03, 25.78], [-7.38, 5.37, 25.61], [-4.22, 5.24, 27.71], [-2.4, 6.26, 27.04], [0.05, 9.06, 27.63], [-2.17, 8.47, 27.35], [-5.14, 3.72, 50.09], [-3.0, 4.91, 51.0], [-2.94, 6.2, 48.46], [-0.79, 7.96, 48.26], [-0.78, 9.37, 46.04], [-3.0, 4.75, 46.04], [-2.95, 6.31, 43.74], [-0.8, 8.02, 43.74], [-0.78, 9.37, 41.45], [-3.0, 4.75, 41.45], [-2.95, 6.31, 39.16], [-0.8, 8.02, 39.15], [-0.78, 9.37, 36.86], [-3.0, 4.75, 36.86], [-2.83, 6.24, 34.47], [-0.79, 8.14, 34.47], [-0.71, 9.58, 32.17], [-2.84, 4.82, 32.03], [-2.76, 6.72, 29.8], [-0.22, 7.96, 30.04], [-5.06, 9.82, 50.09], [-2.91, 11.01, 51.0], [-7.23, 6.2, 48.46], [-5.08, 7.96, 48.26], [-5.07, 9.37, 46.04], [-2.91, 10.85, 46.04], [-7.24, 6.31, 43.74], [-5.09, 8.02, 43.74], [-5.07, 9.37, 41.45], [-2.91, 10.85, 41.45], [-7.24, 6.31, 39.16], [-5.09, 8.02, 39.15], [-5.07, 9.37, 36.86], [-2.91, 10.85, 36.86], [-7.2, 6.28, 34.58], [-5.01, 7.94, 34.59], [-5.13, 9.26, 32.3], [-3.09, 10.96, 32.19], [-6.79, 5.3, 29.05], [-5.29, 7.83, 30.05], [-0.85, 3.72, 50.09], [1.3, 4.91, 51.0], [1.35, 6.2, 48.46], [-0.87, 1.87, 48.26], [-0.86, 3.27, 46.04], [1.3, 4.75, 46.04], [1.34, 6.31, 43.74], [-0.88, 1.92, 43.74], [-0.86, 3.27, 41.45], [1.3, 4.75, 41.45], [1.34, 6.31, 39.16], [-0.88, 1.92, 39.15], [-0.86, 3.27, 36.86], [1.3, 4.75, 36.86], [1.29, 6.29, 34.53], [-0.89, 1.84, 34.7], [-0.93, 3.01, 32.38], [1.19, 4.56, 32.35], [1.82, 6.08, 30.14], [-0.08, 1.11, 30.72]], "largest_force_eV_per_A": 0.023}, "notes_on_the_results": {"warnings": ["r²SCAN inverts InGaSb₂'s bands, at least with spin–orbit coupling, so its shifts are those of its p and s levels at Γ, which were told apart once beforehand. Its edges are less sure for that.", "The joined cell has rearranged, moving an atom of In in InGaSb₂ by 1.4 Å, and another search could end elsewhere."]}, "run_times": ["structure search with the learned potential PET-MAD and D3 (156 atoms): 365 s on 16 vCPUs (AMD EPYC).", "r²SCAN+rVV10 potentials and edges of a bulk crystal in our DFT code, 2 runs (4 to 8 atoms): 4 to 7 s each on 16 vCPUs (AMD EPYC).", "HSE06 band edges of a bulk crystal in our DFT code, 2 runs (4 to 8 atoms): 6 to 11 s each on 16 vCPUs (AMD EPYC).", "r²SCAN+rVV10 relaxation of a slab in our DFT code, 5 runs (60 to 156 atoms): 41 to 543 s each on 16 vCPUs (AMD EPYC).", "r²SCAN+rVV10 single point of a slab in our DFT code, 5 runs (60 to 156 atoms): 40 to 262 s each on 16 vCPUs (AMD EPYC, Intel Xeon)."]}